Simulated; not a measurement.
{"series": "Adsorption of ZrCl4 on hydroxylated HfO₂", "what_changes": "its form and face", "about": "These values are gathered from the members' own records, and the series may have further members that aren't given here. A pair of members is compared in the methods that have both. The methods disagree on it if two put it in opposite orders, each by more than any stated margin, and it's otherwise too close to tell if one is within that margin. Signs are counted likewise. A percentage is null where the mean size is within the margin. Agreement between methods doesn't show that they're right.", "quantities": [{"quantity": "adsorption energy, in eV", "methods_and_checks": ["Plane-wave PAW DFT, with one adsorbate in a periodic slab's cell. A learned potential proposed the poses, r²SCAN+rVV10 relaxed the best, and the other functionals took its lowest structure, which they relaxed again on metals and left as it was elsewhere, so another form may be lower in them. Each value is for the lowest structure found in which the adsorbate stays whole, counted from the clean slab and the free adsorbate, and is negative for binding. A member that reacted in every start, or in effect in its lowest structure, is missing. Reactions weren't searched for and no barrier was calculated, so a member with no remark on a lower product may be only metastable too. Members can also differ in their cell, as each one's coverage shows, and unlike surfaces in their slab's thickness and in how fully they're ended."], "members": [{"member": "hydroxylated monoclinic HfO₂(-111), with 2.3 terminal OH and 2.3 bridging OH per nm²", "note": "0.8 per nm²; Zr bonded to the surface's O at 1.98 Å, with 1 O–H bond of the slab opened; the search also met a lower product of a reaction, at -3.13 eV in r²SCAN+rVV10; its class is unchecked against measurements", "r²SCAN+rVV10": -3.03, "rev-vdW-DF2": -2.49, "RPBE-D3": -2.01, "HSE06-D3": -3.27, "ωB97M-V": -3.22}, {"member": "hydroxylated monoclinic HfO₂(001), with 7.6 bridging OH per nm²", "note": "0.9 per nm²; Zr bonded to the surface's O at 2.06 Å, hydrogen-bonded; its class is unchecked against measurements", "r²SCAN+rVV10": -2.86, "rev-vdW-DF2": -2.39, "RPBE-D3": -1.97, "HSE06-D3": -3.1, "ωB97M-V": -3.11}, {"member": "amorphous HfO₂ with 6.7 OH per nm²", "note": "0.8 per nm²; Zr bonded to the surface's O at 1.94 Å, hydrogen-bonded, with 1 O–H bond of the slab opened, reaching below the outermost atoms; its class is unchecked against measurements", "r²SCAN+rVV10": -2.75, "rev-vdW-DF2": -2.25, "RPBE-D3": -1.97, "HSE06-D3": -2.93, "ωB97M-V": -2.86}], "agreement": {"margin": 0.05, "all methods": {"on_each_member's_sign": {"agree": 3, "disagree": 0}, "on_each_pair's_order": {"agree": 0, "disagree": 0, "too_close_to_tell": 3}}, "rev-vdW-DF2 against r²SCAN+rVV10": {"on_each_member's_sign": {"agree": 3, "disagree": 0}, "on_each_pair's_order": {"agree": 3, "disagree": 0}, "mean_difference": 0.503, "mean_absolute_difference_as_percent_of_the_mean_size": 17.5, "mean_absolute_difference_in_changes_between_members_as_percent_of_their_mean_size": 25.0}, "RPBE-D3 against r²SCAN+rVV10": {"on_each_member's_sign": {"agree": 3, "disagree": 0}, "on_each_pair's_order": {"agree": 0, "disagree": 0, "too_close_to_tell": 3}, "mean_difference": 0.897, "mean_absolute_difference_as_percent_of_the_mean_size": 31.1, "mean_absolute_difference_in_changes_between_members_as_percent_of_their_mean_size": 85.7}, "HSE06-D3 against r²SCAN+rVV10": {"on_each_member's_sign": {"agree": 3, "disagree": 0}, "on_each_pair's_order": {"agree": 3, "disagree": 0}, "mean_difference": -0.22, "mean_absolute_difference_as_percent_of_the_mean_size": 7.6, "mean_absolute_difference_in_changes_between_members_as_percent_of_their_mean_size": 21.4}, "ωB97M-V against r²SCAN+rVV10": {"on_each_member's_sign": {"agree": 3, "disagree": 0}, "on_each_pair's_order": {"agree": 3, "disagree": 0}, "mean_difference": -0.183, "mean_absolute_difference_as_percent_of_the_mean_size": 6.4, "mean_absolute_difference_in_changes_between_members_as_percent_of_their_mean_size": 50.0}}}]}